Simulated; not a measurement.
{"property": "segregation of a dopant, solute or vacancy to a planar fault", "host": "GaSb", "host_structure": "zinc-blende", "fault": "antiphase boundary on (1 1 0)", "guest": "Y on a site of Ga, neutral", "series": ["Guests on sites of Ga at the antiphase boundary on (1 1 0) in zinc-blende GaSb"], "definition": "A segregation energy is that of the cell with the guest at a site, less that with it at the reference, 7.6 Å from the fault's middle. A negative one means that the fault binds the guest. The two elements change places across the boundary, so that as built like atoms bond, as many of each. The record is for this charge alone, which needn't be the stable one.", "method": "r²SCAN in VASP 6.6.1, with plane waves and PAW, in a fixed periodic cell of 128 sites, in which the faults lie 17 Å apart and the guest 10.6 Å from its images. The learned potential PET-MAD, which knows no charge, relaxed 16 starts, with the guest or its neighbours pushed off each site. r²SCAN relaxed every atom, from each ideal site, shaken and without symmetry. It took the PAW files Sb_GW, Ga and Y_sv, and our own optimiser moved the atoms. Any Bader charges are critic2's, on VASP's grid, and any moments are within the PAW spheres. The plane waves had a cutoff of 350 eV, with Gaussian smearing of 0.01 eV, and energies are taken to zero width. The k-mesh was 2×2×1, shifted off Γ. Each final structure was run with and without spin, unless it had closed shells and a gap of over 0.4 eV, and the lower state kept. HSE06 and PBEsol repeated the main sites as single points on r²SCAN's structures, at 350 and 350 eV. The structures were scaled by 0.999 for PBEsol, which brings the pure host to that functional's own volume. HSE06 began from r²SCAN's spin, at the one k-point (¼, ¼, ¼) and with a coarser grid for the orbitals, and its energies add r²SCAN's change from those to its own mesh and grid. There is no spin–orbit coupling, and no vibration or temperature. Neighbours are listed out to 3.24 Å, or to 1.22 times the nearest one's distance if that is more. The clean fault's and the perfect crystal's values are from smaller cells, with their own meshes and cutoffs.", "known_errors": "No segregation energy has been checked against a measurement. Wider or longer cells moved ten guests' energies by 0.003 eV (3%) on average, and at most by 0.019. A search with about three times the starts, and harder shakes, changed one of 32 cases drawn at random by over 0.01 eV: an interstitial H, by 0.08. None of those guests had a lone pair. Any checks and tests that are quoted were made in another program, our DFT code, on like cells. On 33 cases in semiconductors, the two programs' segregation energies differed on average by 0.005 eV (2%) in r²SCAN and 0.004 (2%) in HSE06, and at most by 0.04 of 1.5 eV.", "segregation_energy_on_the_site_nearest_the_fault's_middle_eV": {"r2SCAN": 0.613, "HSE06": 0.612, "PBEsol": 0.546}, "agreement": "The methods agree on the sign. They span 0.067, or 11% of their mean size.", "lowest_site_near_the_fault": {"height_ang": -3.27, "segregation_energy_eV": {"r2SCAN": -0.057, "HSE06": -0.054, "PBEsol": -0.06}}, "sites": [{"height_ang": -0.99, "segregation_energy_eV": {"r2SCAN": 0.613, "HSE06": 0.612, "PBEsol": 0.546}, "r2SCAN": {"without_the_guest": {"neighbours_ang": "1 Ga at 2.433, 3 Sb at 2.671"}, "neighbours_ang": "1 Ga at 2.783, 2 Sb at 2.939, 1 Sb at 2.947", "move_off_the_site_ang": 0.22, "bader_charge_e": 1.6, "gap_on_a_mesh_that_misses_the_band_edges_eV": 1.14}}, {"height_ang": -3.27, "segregation_energy_eV": {"r2SCAN": -0.057, "HSE06": -0.054, "PBEsol": -0.06}, "r2SCAN": {"without_the_guest": {"neighbours_ang": "2 Sb at 2.652, 1 Sb at 2.658, 1 Sb at 2.670"}, "neighbours_ang": "2 Sb at 2.936, 2 Sb at 2.947", "move_off_the_site_ang": 0.09, "bader_charge_e": 1.7, "gap_on_a_mesh_that_misses_the_band_edges_eV": 1.2}}, {"height_ang": -5.43, "segregation_energy_eV": {"r2SCAN": -0.002}, "r2SCAN": {"without_the_guest": {"neighbours_ang": "4 Sb at 2.655"}, "neighbours_ang": "4 Sb at 2.936", "move_off_the_site_ang": 0.05, "bader_charge_e": 1.7, "gap_on_a_mesh_that_misses_the_band_edges_eV": 1.17}}, {"height_ang": -7.59, "role": "the reference", "stands_at_eV": 0.0, "r2SCAN": {"without_the_guest": {"neighbours_ang": "4 Sb at 2.656"}, "neighbours_ang": "4 Sb at 2.937", "move_off_the_site_ang": 0.05, "bader_charge_e": 1.7, "gap_on_a_mesh_that_misses_the_band_edges_eV": 1.2}}], "relaxation_volume_at_the_reference_from_the_cell's_pressure_r2SCAN_ang3": 25.8, "clean_fault_r2SCAN": {"energy_mJ_per_m2": 201, "expansion_along_the_normal_ang": 0.016, "volume_for_each_site_ang3": 28.86}, "perfect_crystal_r2SCAN": {"space_group": "F-43m (216)", "unstrained_cell_to_which_the_indices_refer": {"a_ang": 6.133, "b_ang": 6.133, "c_ang": 6.133, "alpha": 90.0, "beta": 90.0, "gamma": 90.0}, "bulk_modulus_at_fixed_shape_and_sites_GPa": 54, "unstrained_gap_on_its_own_denser_mesh_eV": 0.44}, "structures_r2SCAN": {"about": "The atoms are those nearest the guest, in Å from it, with z along the fault's normal.", "cell_ang": [[8.673, -6.133, 0.0], [8.673, 6.133, 0.0], [0.0, 0.0, 34.724]], "at_a_height_of_-0.99_ang": ["Y 0.000 0.000 0.000", "Ga 0.002 -1.733 2.177", "Sb 2.468 1.594 -0.084", "Sb -2.468 1.595 -0.084", "Sb -0.002 -1.740 -2.379", "Sb -2.196 3.018 2.332", "Sb 2.198 3.018 2.333", "Sb 0.002 -0.243 4.401", "Ga 4.422 -0.196 0.122", "Ga -4.422 -0.195 0.122", "Ga -0.004 -0.076 -4.430", "Ga 2.226 3.104 -2.253", "Ga -2.230 3.105 -2.253", "Ga 2.204 -3.177 -2.233", "Ga -2.207 -3.176 -2.233", "Sb -2.191 -3.228 2.323", "Sb 2.194 -3.229 2.323"], "at_the_reference": ["Y 0.000 0.000 0.000", "Sb -2.356 1.750 -0.036", "Sb -0.004 -1.632 -2.441", "Sb 2.354 1.755 -0.036", "Sb -0.004 -1.660 2.426", "Ga 4.384 0.069 -0.029", "Ga 2.206 -3.085 2.203", "Ga -2.213 -3.085 2.202", "Ga -4.390 0.070 -0.029", "Ga 2.198 -3.072 -2.262", "Ga -0.002 0.087 4.405", "Ga -2.205 -3.073 -2.262", "Ga 2.210 3.179 2.184", "Ga -2.216 3.177 2.182", "Ga -0.002 0.048 -4.474", "Ga 2.209 3.183 -2.252", "Ga -2.214 3.181 -2.250"]}, "run_times": ["r²SCAN relaxation of the perfect crystal, in VASP (2 atoms): 129 s on 16 vCPUs (AMD EPYC).", "a search of a boundary's structures on the learned potential PET-MAD (32 atoms): 47 s on 16 vCPUs (AMD EPYC).", "r²SCAN relaxation of a fault, with single points of it and of the perfect crystal, in VASP (32 atoms): 2,581 s on 32 vCPUs (AMD EPYC).", "a search of a guest's sites and forms on the learned potential PET-MAD (128 atoms): 62 s on 16 vCPUs (Intel Xeon).", "r²SCAN runs of the wide cell without a guest, in VASP, 2 runs (128 atoms): 363 to 2,312 s each on 32 vCPUs (AMD EPYC, Intel Xeon).", "r²SCAN relaxation and single point of a guest at one site, in VASP, 4 runs (128 atoms): 1,396 to 1,590 s each on 32 vCPUs (AMD EPYC, Intel Xeon).", "HSE06 single points on r²SCAN's structures, in VASP, 3 runs (128 atoms): 1,012 to 1,493 s each on 32 vCPUs (AMD EPYC).", "PBEsol search for the perfect crystal's volume, in VASP (2 atoms): 32 s on 16 vCPUs (AMD EPYC).", "PBEsol single points on r²SCAN's structures, in VASP, 3 runs (128 atoms): 124 to 191 s each on 32 vCPUs (AMD EPYC, Intel Xeon)."]}